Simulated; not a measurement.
{"series": "Au clusters on Rh(111)", "what_changes": "the number of atoms", "about": "These values are gathered from the members' own records, and the series may have further members that aren't given here. A pair of members is compared in the methods that have both. The methods disagree on it if two put it in opposite orders, each by more than any stated margin, and it's otherwise too close to tell if one is within that margin. Signs are counted likewise. A percentage is null where the mean size is within the margin. Agreement between methods doesn't show that they're right.", "quantities": [{"quantity": "heaped less flat, for the whole cluster (positive if flat is lower), in eV", "methods_and_checks": ["Slab DFT in our DFT code, on the lowest flat and heaped clusters that a search with learned potentials and DFT found. Each semilocal method relaxed those, and any hybrid's or VASP's values are single points. A positive binding is a gain. One that breaks or much stretches a bond of the slab counts as reacted, and is used only where no other was found, or where most clusters react. A cluster is heaped if an atom sits on top of others, or stands over 1.2 Å above one and clearly further from the slab, so an upright one counts. Any other is called flat, and can be tilted, puckered or even three-dimensional. Either may be a saddle. This method missed our own marks against measurements. In r²SCAN+rVV10, dimers' binding on metals had a median error of 47% (0.09 eV; always guessing the measured median gives 34%), too strong in 6 of 14, with the right sign in 10 of 11 changes over 0.1 eV. Lone atoms' binding, nearly all on metals, had a median error of 26% (0.53 eV; always guessing the measured median gives 15%), too strong in 21 of 26, with the right sign in 48 of 62 changes over 0.1 eV. Whether the flat cluster of six is the lower gave the observed wetting in 50 of 59 pairs, and wrongly said 'wets' in 9 and 'does not wet' in 0, while guessing that metals alone are wetted gets 50. No nitride, silica or passivated face was among these. The search can miss a form's lowest cluster, and the slab, its mesh or a sheet's cell can be too small. A search of twice the effort from another seed, on 25 random pairs whose surface mostly stays intact, ended over 0.1 eV lower for 8 of 129 structures and as much higher for 1 (by at most 1.2 eV, or 11% of that one's binding against free atoms). It found 6 forms that the first hadn't, and missed 3. With a denser mesh (and a metal one layer thicker) or a wider sheet, the binding per atom of 12 clusters of four against free atoms moved by at most 0.09 eV (2%). Heaped less flat moved by at most 0.11 eV (10% of its mean size), but for one case whose new search missed the lowest heap, by 2.0 eV."], "members": [{"member": "2 atoms", "note": "Its own record lists doubts.", "PBEsol": 1.61, "r²SCAN+rVV10": 1.72, "RPBE": 1.04}, {"member": "3 atoms", "note": "Its own record lists doubts.", "PBEsol": 0.93, "r²SCAN+rVV10": 1.04, "RPBE": 0.59}, {"member": "4 atoms", "note": "Its own record lists doubts.", "PBEsol": 0.59, "r²SCAN+rVV10": 0.67, "RPBE": 0.31}, {"member": "5 atoms", "note": "Its own record lists doubts.", "PBEsol": 0.6, "r²SCAN+rVV10": 0.63, "RPBE": 0.37}, {"member": "6 atoms", "note": "Its own record lists doubts.", "PBEsol": 0.61, "r²SCAN+rVV10": 0.63, "RPBE": 0.46}], "agreement": {"margin": 0.05, "all methods": {"on_each_member's_sign": {"agree": 5, "disagree": 0}, "on_each_pair's_order": {"agree": 7, "disagree": 0, "too_close_to_tell": 3}}, "r²SCAN+rVV10 against PBEsol": {"on_each_member's_sign": {"agree": 5, "disagree": 0}, "on_each_pair's_order": {"agree": 7, "disagree": 0, "too_close_to_tell": 3}, "mean_difference": 0.07, "mean_absolute_difference_as_percent_of_the_mean_size": 8.1, "mean_absolute_difference_in_changes_between_members_as_percent_of_their_mean_size": 11.0}, "RPBE against PBEsol": {"on_each_member's_sign": {"agree": 5, "disagree": 0}, "on_each_pair's_order": {"agree": 7, "disagree": 0, "too_close_to_tell": 3}, "mean_difference": -0.314, "mean_absolute_difference_as_percent_of_the_mean_size": 36.2, "mean_absolute_difference_in_changes_between_members_as_percent_of_their_mean_size": 40.1}}}, {"quantity": "binding of the last atom, against a lone adatom, in eV", "methods_and_checks": ["Slab DFT in our DFT code, on the lowest flat and heaped clusters that a search with learned potentials and DFT found. Each semilocal method relaxed those, and any hybrid's or VASP's values are single points. A positive binding is a gain. One that breaks or much stretches a bond of the slab counts as reacted, and is used only where no other was found, or where most clusters react. A cluster is heaped if an atom sits on top of others, or stands over 1.2 Å above one and clearly further from the slab, so an upright one counts. Any other is called flat, and can be tilted, puckered or even three-dimensional. Either may be a saddle. This method missed our own marks against measurements. In r²SCAN+rVV10, dimers' binding on metals had a median error of 47% (0.09 eV; always guessing the measured median gives 34%), too strong in 6 of 14, with the right sign in 10 of 11 changes over 0.1 eV. Lone atoms' binding, nearly all on metals, had a median error of 26% (0.53 eV; always guessing the measured median gives 15%), too strong in 21 of 26, with the right sign in 48 of 62 changes over 0.1 eV. Whether the flat cluster of six is the lower gave the observed wetting in 50 of 59 pairs, and wrongly said 'wets' in 9 and 'does not wet' in 0, while guessing that metals alone are wetted gets 50. No nitride, silica or passivated face was among these. The search can miss a form's lowest cluster, and the slab, its mesh or a sheet's cell can be too small. A search of twice the effort from another seed, on 25 random pairs whose surface mostly stays intact, ended over 0.1 eV lower for 8 of 129 structures and as much higher for 1 (by at most 1.2 eV, or 11% of that one's binding against free atoms). It found 6 forms that the first hadn't, and missed 3. With a denser mesh (and a metal one layer thicker) or a wider sheet, the binding per atom of 12 clusters of four against free atoms moved by at most 0.09 eV (2%). Heaped less flat moved by at most 0.11 eV (10% of its mean size), but for one case whose new search missed the lowest heap, by 2.0 eV."], "members": [{"member": "2 atoms", "note": "Its own record lists doubts.", "PBEsol": 0.21, "r²SCAN+rVV10": 0.18, "RPBE": 0.07}, {"member": "3 atoms", "note": "Its own record lists doubts.", "PBEsol": 0.36, "r²SCAN+rVV10": 0.35, "RPBE": 0.2}, {"member": "4 atoms", "note": "Its own record lists doubts.", "PBEsol": 0.36, "r²SCAN+rVV10": 0.3, "RPBE": 0.02}, {"member": "5 atoms", "note": "Its own record lists doubts.", "PBEsol": 0.5, "r²SCAN+rVV10": 0.48, "RPBE": 0.23}, {"member": "6 atoms", "note": "Its own record lists doubts.", "PBEsol": 0.55, "r²SCAN+rVV10": 0.54, "RPBE": 0.27}], "agreement": {"margin": 0.05, "all methods": {"on_each_member's_sign": {"agree": 4, "disagree": 0, "too_close_to_tell": 1}, "on_each_pair's_order": {"agree": 6, "disagree": 0, "too_close_to_tell": 4}}, "r²SCAN+rVV10 against PBEsol": {"on_each_member's_sign": {"agree": 5, "disagree": 0}, "on_each_pair's_order": {"agree": 8, "disagree": 0, "too_close_to_tell": 2}, "mean_difference": -0.026, "mean_absolute_difference_as_percent_of_the_mean_size": 6.6, "mean_absolute_difference_in_changes_between_members_as_percent_of_their_mean_size": 14.6}, "RPBE against PBEsol": {"on_each_member's_sign": {"agree": 4, "disagree": 0, "too_close_to_tell": 1}, "on_each_pair's_order": {"agree": 6, "disagree": 0, "too_close_to_tell": 4}, "mean_difference": -0.238, "mean_absolute_difference_as_percent_of_the_mean_size": 60.1, "mean_absolute_difference_in_changes_between_members_as_percent_of_their_mean_size": 63.4}}}, {"quantity": "energy per atom over the bulk metal, in eV", "methods_and_checks": ["Slab DFT in our DFT code, on the lowest flat and heaped clusters that a search with learned potentials and DFT found. Each semilocal method relaxed those, and any hybrid's or VASP's values are single points. A positive binding is a gain. One that breaks or much stretches a bond of the slab counts as reacted, and is used only where no other was found, or where most clusters react. A cluster is heaped if an atom sits on top of others, or stands over 1.2 Å above one and clearly further from the slab, so an upright one counts. Any other is called flat, and can be tilted, puckered or even three-dimensional. Either may be a saddle. This method missed our own marks against measurements. In r²SCAN+rVV10, dimers' binding on metals had a median error of 47% (0.09 eV; always guessing the measured median gives 34%), too strong in 6 of 14, with the right sign in 10 of 11 changes over 0.1 eV. Lone atoms' binding, nearly all on metals, had a median error of 26% (0.53 eV; always guessing the measured median gives 15%), too strong in 21 of 26, with the right sign in 48 of 62 changes over 0.1 eV. Whether the flat cluster of six is the lower gave the observed wetting in 50 of 59 pairs, and wrongly said 'wets' in 9 and 'does not wet' in 0, while guessing that metals alone are wetted gets 50. No nitride, silica or passivated face was among these. The search can miss a form's lowest cluster, and the slab, its mesh or a sheet's cell can be too small. A search of twice the effort from another seed, on 25 random pairs whose surface mostly stays intact, ended over 0.1 eV lower for 8 of 129 structures and as much higher for 1 (by at most 1.2 eV, or 11% of that one's binding against free atoms). It found 6 forms that the first hadn't, and missed 3. With a denser mesh (and a metal one layer thicker) or a wider sheet, the binding per atom of 12 clusters of four against free atoms moved by at most 0.09 eV (2%). Heaped less flat moved by at most 0.11 eV (10% of its mean size), but for one case whose new search missed the lowest heap, by 2.0 eV."], "members": [{"member": "2 atoms", "note": "Its own record lists doubts.", "PBEsol": 0.25, "r²SCAN+rVV10": 0.26, "RPBE": -0.02}, {"member": "3 atoms", "note": "Its own record lists doubts.", "PBEsol": 0.17, "r²SCAN+rVV10": 0.17, "RPBE": -0.08}, {"member": "4 atoms", "note": "Its own record lists doubts.", "PBEsol": 0.12, "r²SCAN+rVV10": 0.14, "RPBE": -0.06}, {"member": "5 atoms", "note": "Its own record lists doubts.", "PBEsol": 0.07, "r²SCAN+rVV10": 0.09, "RPBE": -0.09}, {"member": "6 atoms", "note": "Its own record lists doubts.", "PBEsol": 0.03, "r²SCAN+rVV10": 0.04, "RPBE": -0.12}], "agreement": {"margin": 0.04, "all methods": {"on_each_member's_sign": {"agree": 0, "disagree": 3, "too_close_to_tell": 2}, "on_each_pair's_order": {"agree": 4, "disagree": 0, "too_close_to_tell": 6}}, "r²SCAN+rVV10 against PBEsol": {"on_each_member's_sign": {"agree": 4, "disagree": 0, "too_close_to_tell": 1}, "on_each_pair's_order": {"agree": 8, "disagree": 0, "too_close_to_tell": 2}, "mean_difference": 0.012, "mean_absolute_difference_as_percent_of_the_mean_size": 9.4, "mean_absolute_difference_in_changes_between_members_as_percent_of_their_mean_size": 9.3}, "RPBE against PBEsol": {"on_each_member's_sign": {"agree": 0, "disagree": 3, "too_close_to_tell": 2}, "on_each_pair's_order": {"agree": 4, "disagree": 0, "too_close_to_tell": 6}, "mean_difference": -0.202, "mean_absolute_difference_as_percent_of_the_mean_size": 157.8, "mean_absolute_difference_in_changes_between_members_as_percent_of_their_mean_size": 61.1}}}]}